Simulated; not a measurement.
{"material": "Pmn2₁ WTe₂(001) on Pmc2₁ AlGaN₂(010) [wurtzite (10-10)]", "family": "metals on semiconductors and insulators", "design": {"substrate": "AlGaN2", "film": "WTe2", "fit": 1}, "method": "One abrupt interface between two stoichiometric slabs in vacuum, at 0 K, with the film strained to the substrate. Indices are on the axes of each space group's standard setting. Each crystal was relaxed beforehand in r²SCAN+rVV10 in VASP. The learned potential PET-MAD ranked its faces and endings, and with D3 chose the arrangement, and but for magnetic metals and some other magnets set the film's thinning and inner displacements and each slab's far face, which DFT holds as they are. r²SCAN+rVV10 in our DFT code (PAW, 480 eV, dipole correction) relaxed up to 6 Å on each side of the interface, and the same atoms of each slab alone, for up to three pairs of endings. The values are those of the pair with the highest work of separation less the cost of its two cuts, which is the potential's less what the bare slabs gain in DFT. Band edges are those of the unstrained bulk crystals in HSE06, plus any spin–orbit shift from r²SCAN in VASP, lined up by the atoms' potentials in each slab's middle, and followed to the interface along any field there.", "check_against_measurements": {"summary": "The barriers were compared with published measurements on 249 pairs, whatever face was measured and with a pair's two barriers related by its measured gap, and were 0.45 eV off for electrons and 0.53 for holes (root mean square), with the largest misses on wide gaps. Their differences between two substrates under one metal beat predicting none, though for electrons only narrowly without the gaps of over 5 eV, but those between two metals on one substrate didn't: they were 0.44 eV off against 0.38, though 70% of those measured at 0.2 eV or more had the right sign. The works were compared with those of 62 pairs, mostly from liquid drops on ceramics or glass and then raised by 28% (the median by which the solid metals' calculated surface energies exceed their liquids' measured surface tensions), and were 0.76 J/m² too high on average, most of all on nitrides, SiC and diamond, and their differences were worse than predicting none (1.04 against 0.54 J/m²). The dipole is unchecked. Where two metals' barriers were calculated to differ by 0.65 eV or more, the measured difference was typically a third of that, so a ranking of metals is the calculation's, and may not hold in real contacts. The 25 electron barriers that were calculated at 0.6 eV or less, with 1.5 eV or more for holes, were 0.5 eV too low on average. About a fifth of the library was added after this comparison: most of its magnets, ordered alloys and semimetals, every crystal of over 24 atoms, and those with Pr, Nd or a noble gas. Eleven electron barriers with those metals, seven of them Cr's, were then 0.77 eV off, or 0.43 without Cr on BN, which was 2.2 eV too low. Three more were stopped unfinished.", "properties": {"electron barrier": {"bar": "missed, with an error in a change of substrate of 0.63 eV, against a bar of 0.40 and 1.31 for predicting no change", "least_change_taken_as_resolved": "0.65 eV"}, "hole barrier": {"bar": "missed, with an error in a change of substrate of 0.80 eV, against a bar of 0.40 and 1.71 for predicting no change", "least_change_taken_as_resolved": "0.8 eV"}}, "failed": {"a barrier's change between two metals on one substrate": "an error of 0.44 eV, against a bar of 0.40 and 0.38 for predicting no change", "work of separation": "an error in a change of 1.04 J/m², against a bar of 0.45 and 0.54 for predicting no change"}}, "known_limit": "Against measurements of liquid metals on crystals with a gap, this method's works of separation did worse than predicting no change. They are those of ideal, clean faces, and can be many times the measured ones, above all on diamond, SiC and nitrides.", "warnings": ["Under this face, AlGaN₂'s ordered cell has planes with unlike shares of Ga and Al, where a random alloy's are alike. So its bare levels and the values belong to this ordering and ending, and needn't be the alloy's.", "AlGaN₂ is a small ordered cell, which stands for a crystal whose mixed atoms are usually disordered. Its gap and band edges may differ from a random one's by a few tenths of an eV.", "Nothing tests how far the two crystals would react in time, or whether this interface could be grown. Other faces, endings or oxygen contents can give very different values."], "caution": "Some of these results are doubtful; see the notes after them.", "substrate": {"formula": "AlGaN2", "space_group": "Pmc2_1", "lattice_lengths_A": [3.141, 5.435, 5.088], "face": "(010)", "cells_in_the_ending": 1, "outer_planes_before_relaxing": "GaN, AlN at 0.9 Å, AlN at 2.7 Å", "on_the_relaxed_bare_face": "each element's outermost atom lies at a depth of 0.0 Å for N, 0.2 Å for Ga and 0.8 Å for Al", "hse06_gap_eV": 4.39, "r2scan_rvv10_gap_without_spin_orbit_coupling_eV": 3.55, "spin_orbit_coupling_included": true, "bare_ionisation_energy_eV": 6.84, "bare_electron_affinity_eV": 2.45}, "film": {"formula": "WTe2", "space_group": "Pmn2_1", "lattice_lengths_A": [3.497, 6.279, 14.387], "face": "(001)", "cells_in_the_ending": 1, "outer_planes_before_relaxing": "Te, Te at 0.6 Å, W₂ at 2.1 Å", "on_the_relaxed_bare_face": "each element's outermost atom lies at a depth of 0.0 Å for Te and 2.0 Å for W", "note": "The lattice lengths are the unstrained crystal's, and the bare levels the strained film's.", "bare_work_function_eV": 4.45}, "fit": "3 cells of WTe₂(001) on 4 of AlGaN₂(010), with [010] along [100], in 63.9 Å² and 164 atoms; the film is strained by +0.1% and −3.0% in the plane and +2.3% along its normal", "values": {"electron_barrier_eV": 2.31, "hole_barrier_eV": 2.08, "work_of_separation_J_per_m2": 0.44, "shortest_distance_across_A": 3.11, "interface_dipole_eV": -0.31}, "standard_errors": {}, "definitions": {"electron_barrier_eV": "The substrate's conduction edge less the Fermi level.", "hole_barrier_eV": "The Fermi level less the substrate's valence edge.", "work_of_separation_J_per_m2": "The energy to part the interface into two relaxed slabs, with the film still strained.", "shortest_distance_across_A": "The shortest distance between an atom of the substrate and one of the film.", "interface_dipole_eV": "How far joining raises the film's levels against the substrate's, from where a common vacuum level puts them."}, "search": ["the learned potential PET-MAD, with D3's dispersion, relaxed 32 placings, and has a work of separation of 0.53 J/m² for this one", "AlGaN₂ ends, before relaxing and in one cell of its face, in GaN, AlN at 0.9 Å, AlN at 2.7 Å", "WTe₂ ends, before relaxing and in one cell of its face, in Te, Te at 0.6 Å, W₂ at 2.1 Å", "AlGaN₂'s indices are on its ordered cell's axes, and its (010) is the (10-10) face of its parent wurtzite"], "other_endings": [], "bonding": "shortest distance across 3.11 Å (Te–N, the film's atom first); contacts within 1.17 times their covalent radii and 0.7 Å of both atoms' shortest: none", "structure": {"cell_A": [[6.283, 0.0, 0.0], [0.0, 10.175, 0.0], [0.0, 0.0, 48.0]], "symbols": "Ga N Al N N Al N Ga Ga N Al N N Al N Ga Ga N Al N N Al N Ga Ga N Al N N Al N Ga Ga N Al N N Al N Ga Ga N Al N N Al N Ga Ga N Al N N Al N Ga Ga N Al N N Al N Ga Ga N Al N N Al N Ga Ga N Al N N Al N Ga Ga N Al N N Al N Ga Ga N Al N N Al N Ga Ga N Al N N Al N Ga Ga N Al N N Al N Ga Ga N Al N N Al N Ga Ga N Al N N Al N Ga Te Te W W Te Te Te Te W W Te Te Te Te W W Te Te Te Te W W Te Te Te Te W W Te Te Te Te W W Te Te", "substrate_atoms": 128, "positions_from_the_learned_potential_A": [[6.28, 0.17, 7.23], [0.0, 1.96, 7.02], [1.57, 2.53, 7.78], [1.57, 4.42, 7.89], [1.57, 1.89, 9.62], [1.57, 0.01, 9.71], [6.28, 4.5, 10.53], [6.28, 2.53, 10.55], [0.0, 0.0, 12.39], [0.0, 1.96, 12.42], [1.57, 2.54, 13.29], [1.57, 4.43, 13.33], [1.57, 1.89, 15.06], [1.57, 0.0, 15.1], [0.0, 4.51, 15.97], [0.0, 2.55, 16.0], [0.0, 0.0, 17.83], [0.0, 1.96, 17.86], [1.57, 2.54, 18.73], [1.57, 4.43, 18.77], [1.57, 1.89, 20.49], [1.57, 0.0, 20.53], [0.0, 4.51, 21.4], [0.0, 2.55, 21.43], [6.28, 10.17, 23.26], [0.01, 1.96, 23.29], [1.58, 2.56, 24.12], [1.57, 4.44, 24.2], [1.57, 1.89, 25.95], [1.55, 10.18, 26.03], [6.27, 4.53, 26.8], [0.01, 2.72, 26.61], [6.28, 5.26, 7.23], [0.0, 7.05, 7.02], [1.57, 7.62, 7.78], [1.57, 9.51, 7.89], [1.57, 6.98, 9.62], [1.57, 5.1, 9.71], [6.28, 9.59, 10.53], [6.28, 7.62, 10.55], [0.0, 5.09, 12.39], [0.0, 7.05, 12.42], [1.57, 7.63, 13.29], [1.57, 9.52, 13.33], [1.57, 6.98, 15.06], [1.57, 5.09, 15.1], [0.0, 9.6, 15.97], [0.0, 7.63, 16.0], [0.0, 5.09, 17.83], [0.0, 7.05, 17.86], [1.57, 7.63, 18.73], [1.57, 9.52, 18.77], [1.57, 6.98, 20.49], [1.57, 5.09, 20.53], [0.0, 9.6, 21.4], [0.0, 7.63, 21.43], [6.28, 5.08, 23.26], [0.0, 7.04, 23.29], [1.57, 7.65, 24.12], [1.56, 9.53, 24.2], [1.58, 6.97, 25.94], [1.57, 5.08, 26.03], [6.27, 9.59, 26.8], [0.01, 7.77, 26.64], [3.14, 0.17, 7.23], [3.14, 1.96, 7.02], [4.71, 2.53, 7.78], [4.71, 4.42, 7.89], [4.71, 1.89, 9.62], [4.71, 0.01, 9.71], [3.14, 4.5, 10.53], [3.14, 2.53, 10.55], [3.14, 0.0, 12.39], [3.14, 1.96, 12.42], [4.71, 2.54, 13.29], [4.71, 4.43, 13.33], [4.71, 1.89, 15.06], [4.71, 0.0, 15.1], [3.14, 4.51, 15.97], [3.14, 2.55, 16.0], [3.14, 0.0, 17.83], [3.14, 1.96, 17.86], [4.71, 2.54, 18.73], [4.71, 4.43, 18.77], [4.71, 1.89, 20.49], [4.71, 0.0, 20.53], [3.14, 4.51, 21.4], [3.14, 2.55, 21.43], [3.14, 10.16, 23.27], [3.14, 1.95, 23.29], [4.71, 2.56, 24.11], [4.71, 4.44, 24.19], [4.73, 1.88, 25.92], [4.72, 10.17, 26.0], [3.14, 4.47, 26.76], [3.15, 2.66, 26.65], [3.14, 5.26, 7.23], [3.14, 7.05, 7.02], [4.71, 7.62, 7.78], [4.71, 9.51, 7.89], [4.71, 6.98, 9.62], [4.71, 5.1, 9.71], [3.14, 9.59, 10.53], [3.14, 7.62, 10.55], [3.14, 5.09, 12.39], [3.14, 7.05, 12.42], [4.71, 7.63, 13.29], [4.71, 9.52, 13.33], [4.71, 6.98, 15.06], [4.71, 5.09, 15.1], [3.14, 9.6, 15.97], [3.14, 7.63, 16.0], [3.14, 5.09, 17.83], [3.14, 7.05, 17.86], [4.71, 7.63, 18.73], [4.71, 9.52, 18.77], [4.71, 6.98, 20.49], [4.71, 5.09, 20.53], [3.14, 9.6, 21.4], [3.14, 7.63, 21.43], [3.14, 5.08, 23.26], [3.14, 7.04, 23.3], [4.72, 7.64, 24.12], [4.71, 9.52, 24.19], [4.71, 6.97, 25.95], [4.7, 5.08, 26.01], [3.13, 9.63, 26.77], [3.15, 7.82, 26.6], [0.36, 1.81, 40.98], [3.49, 0.12, 40.38], [1.03, 0.11, 38.99], [5.06, 1.81, 38.78], [2.59, 1.8, 37.39], [5.72, 0.11, 36.78], [3.27, 0.12, 33.67], [0.13, 1.81, 33.07], [2.59, 1.81, 31.68], [4.86, 0.12, 31.48], [1.05, 0.12, 30.07], [4.17, 1.82, 29.49], [0.36, 5.2, 40.98], [3.49, 3.51, 40.38], [1.03, 3.5, 38.99], [5.06, 5.2, 38.78], [2.59, 5.19, 37.39], [5.72, 3.5, 36.78], [3.26, 3.51, 33.67], [0.14, 5.18, 33.09], [2.59, 5.21, 31.67], [4.86, 3.52, 31.48], [1.04, 3.49, 30.08], [4.22, 5.23, 29.52], [0.36, 8.59, 40.98], [3.49, 6.9, 40.38], [1.03, 6.9, 38.99], [5.06, 8.59, 38.78], [2.59, 8.59, 37.39], [5.72, 6.9, 36.78], [3.21, 6.89, 33.7], [0.13, 8.61, 33.09], [2.59, 8.6, 31.69], [4.86, 6.88, 31.55], [1.01, 6.91, 30.08], [4.21, 8.55, 29.55]], "relaxed_positions_A": [[6.28, 0.17, 7.23], [0.0, 1.96, 7.02], [1.57, 2.53, 7.78], [1.57, 4.42, 7.89], [1.57, 1.89, 9.62], [1.57, 0.01, 9.71], [6.28, 4.5, 10.53], [6.28, 2.53, 10.55], [0.0, 0.0, 12.39], [0.0, 1.96, 12.42], [1.57, 2.54, 13.29], [1.57, 4.43, 13.33], [1.57, 1.89, 15.06], [1.57, 0.0, 15.1], [0.0, 4.51, 15.97], [0.0, 2.55, 16.0], [0.0, 0.0, 17.83], [0.0, 1.96, 17.86], [1.57, 2.54, 18.73], [1.57, 4.43, 18.77], [1.57, 1.89, 20.49], [1.57, 0.0, 20.53], [0.0, 4.51, 21.4], [0.0, 2.55, 21.43], [6.28, 10.17, 23.27], [0.0, 1.96, 23.29], [1.57, 2.56, 24.13], [1.56, 4.44, 24.2], [1.56, 1.87, 25.95], [1.55, 10.16, 26.03], [6.26, 4.5, 26.79], [-0.01, 2.69, 26.64], [6.28, 5.26, 7.23], [0.0, 7.05, 7.02], [1.57, 7.62, 7.78], [1.57, 9.51, 7.89], [1.57, 6.98, 9.62], [1.57, 5.1, 9.71], [6.28, 9.59, 10.53], [6.28, 7.62, 10.55], [0.0, 5.09, 12.39], [0.0, 7.05, 12.42], [1.57, 7.63, 13.29], [1.57, 9.52, 13.33], [1.57, 6.98, 15.06], [1.57, 5.09, 15.1], [0.0, 9.6, 15.97], [0.0, 7.63, 16.0], [0.0, 5.09, 17.83], [0.0, 7.05, 17.86], [1.57, 7.63, 18.73], [1.57, 9.52, 18.77], [1.57, 6.98, 20.49], [1.57, 5.09, 20.53], [0.0, 9.6, 21.4], [0.0, 7.63, 21.43], [6.28, 5.08, 23.27], [-0.0, 7.04, 23.29], [1.57, 7.64, 24.13], [1.56, 9.53, 24.19], [1.57, 6.96, 25.94], [1.56, 5.06, 26.04], [6.26, 9.57, 26.79], [0.0, 7.76, 26.65], [3.14, 0.17, 7.23], [3.14, 1.96, 7.02], [4.71, 2.53, 7.78], [4.71, 4.42, 7.89], [4.71, 1.89, 9.62], [4.71, 0.01, 9.71], [3.14, 4.5, 10.53], [3.14, 2.53, 10.55], [3.14, 0.0, 12.39], [3.14, 1.96, 12.42], [4.71, 2.54, 13.29], [4.71, 4.43, 13.33], [4.71, 1.89, 15.06], [4.71, 0.0, 15.1], [3.14, 4.51, 15.97], [3.14, 2.55, 16.0], [3.14, 0.0, 17.83], [3.14, 1.96, 17.86], [4.71, 2.54, 18.73], [4.71, 4.43, 18.77], [4.71, 1.89, 20.49], [4.71, 0.0, 20.53], [3.14, 4.51, 21.4], [3.14, 2.55, 21.43], [3.13, 10.17, 23.27], [3.14, 1.96, 23.29], [4.71, 2.56, 24.12], [4.71, 4.44, 24.18], [4.72, 1.87, 25.91], [4.71, 10.16, 26.01], [3.13, 4.47, 26.77], [3.14, 2.65, 26.65], [3.14, 5.26, 7.23], [3.14, 7.05, 7.02], [4.71, 7.62, 7.78], [4.71, 9.51, 7.89], [4.71, 6.98, 9.62], [4.71, 5.1, 9.71], [3.14, 9.59, 10.53], [3.14, 7.62, 10.55], [3.14, 5.09, 12.39], [3.14, 7.05, 12.42], [4.71, 7.63, 13.29], [4.71, 9.52, 13.33], [4.71, 6.98, 15.06], [4.71, 5.09, 15.1], [3.14, 9.6, 15.97], [3.14, 7.63, 16.0], [3.14, 5.09, 17.83], [3.14, 7.05, 17.86], [4.71, 7.63, 18.73], [4.71, 9.52, 18.77], [4.71, 6.98, 20.49], [4.71, 5.09, 20.53], [3.14, 9.6, 21.4], [3.14, 7.63, 21.43], [3.13, 5.08, 23.27], [3.14, 7.05, 23.29], [4.71, 7.64, 24.12], [4.71, 9.52, 24.18], [4.71, 6.96, 25.94], [4.7, 5.06, 26.01], [3.13, 9.6, 26.77], [3.13, 7.79, 26.62], [0.6, 1.81, 41.05], [3.72, 0.12, 40.45], [1.26, 0.11, 39.05], [5.29, 1.81, 38.85], [2.82, 1.8, 37.46], [5.96, 0.11, 36.85], [3.27, 0.12, 33.73], [0.16, 1.81, 33.11], [2.63, 1.81, 31.74], [4.88, 0.11, 31.53], [1.06, 0.12, 30.14], [4.22, 1.81, 29.53], [0.6, 5.2, 41.05], [3.72, 3.51, 40.45], [1.26, 3.5, 39.05], [5.29, 5.2, 38.85], [2.82, 5.19, 37.46], [5.96, 3.5, 36.85], [3.26, 3.51, 33.73], [0.17, 5.18, 33.14], [2.62, 5.21, 31.74], [4.87, 3.52, 31.53], [1.05, 3.49, 30.15], [4.25, 5.24, 29.57], [0.6, 8.59, 41.05], [3.72, 6.9, 40.45], [1.26, 6.9, 39.05], [5.29, 8.59, 38.85], [2.82, 8.59, 37.46], [5.96, 6.9, 36.85], [3.22, 6.89, 33.76], [0.17, 8.61, 33.14], [2.62, 8.59, 31.75], [4.88, 6.89, 31.61], [1.03, 6.9, 30.16], [4.26, 8.55, 29.59]], "largest_force_eV_per_A": 0.05}, "notes_on_the_results": {"warnings": ["WTe₂ has few states at its Fermi level, which its faces, strain or doping can therefore move, and it's calculated without spin–orbit coupling."]}, "run_times": ["structure search with the learned potential PET-MAD and D3 (164 atoms): 313 s on 16 vCPUs (AMD EPYC).", "r²SCAN+rVV10 potentials and edges of a bulk crystal in our DFT code (8 atoms): 5 s on 16 vCPUs (AMD EPYC).", "HSE06 band edges of a bulk crystal in our DFT code (8 atoms): 7 s on 16 vCPUs (AMD EPYC).", "r²SCAN+rVV10 relaxation of a slab in our DFT code, 3 runs (36 to 164 atoms): 61 to 489 s each on 16 vCPUs (AMD EPYC).", "r²SCAN+rVV10 single point of a slab in our DFT code, 2 runs (128 to 164 atoms): 283 to 406 s each on 60 vCPUs (AMD EPYC, Intel Xeon).", "r²SCAN+rVV10 single point of a slab in our DFT code (36 atoms): 148 s on 16 vCPUs (AMD EPYC)."]}